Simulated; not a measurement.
{"series": "Rh clusters on bare cubic TaN(100), distorted", "what_changes": "the number of atoms", "about": "These values are gathered from the members' own records, and the series may have further members that aren't given here. A pair of members is compared in the methods that have both. The methods disagree on it if two put it in opposite orders, each by more than any stated margin, and it's otherwise too close to tell if one is within that margin. Signs are counted likewise. A percentage is null where the mean size is within the margin. Agreement between methods doesn't show that they're right.", "quantities": [{"quantity": "binding of the last atom, against a lone adatom, in eV", "methods_and_checks": ["Slab DFT in our DFT code, on the lowest flat and heaped clusters that a search with learned potentials and DFT found. Each semilocal method relaxed those, and any hybrid's or VASP's values are single points. A positive binding is a gain. One that breaks or much stretches a bond of the slab counts as reacted, and is used only where no other was found, or where most clusters react. A cluster is heaped if an atom sits on top of others, or stands over 1.2 Å above one and clearly further from the slab, so an upright one counts. Any other is called flat, and can be tilted, puckered or even three-dimensional. Either may be a saddle. This method missed our own marks against measurements. In r²SCAN+rVV10, dimers' binding on metals had a median error of 47% (0.09 eV; always guessing the measured median gives 34%), too strong in 6 of 14, with the right sign in 10 of 11 changes over 0.1 eV. Lone atoms' binding, nearly all on metals, had a median error of 26% (0.53 eV; always guessing the measured median gives 15%), too strong in 21 of 26, with the right sign in 48 of 62 changes over 0.1 eV. Whether the flat cluster of six is the lower gave the observed wetting in 50 of 59 pairs, and wrongly said 'wets' in 9 and 'does not wet' in 0, while guessing that metals alone are wetted gets 50. No nitride, silica or passivated face was among these. The search can miss a form's lowest cluster, and the slab, its mesh or a sheet's cell can be too small. A search of twice the effort from another seed, on 25 random pairs whose surface mostly stays intact, ended over 0.1 eV lower for 8 of 129 structures and as much higher for 1 (by at most 1.2 eV, or 11% of that one's binding against free atoms). It found 6 forms that the first hadn't, and missed 3. With a denser mesh (and a metal one layer thicker) or a wider sheet, the binding per atom of 12 clusters of four against free atoms moved by at most 0.09 eV (2%). Heaped less flat moved by at most 0.11 eV (10% of its mean size), but for one case whose new search missed the lowest heap, by 2.0 eV."], "members": [{"member": "2 atoms", "note": "Its own record lists doubts.", "PBEsol": 0.4, "r²SCAN+rVV10": 0.31}, {"member": "3 atoms", "note": "Its own record lists doubts.", "PBEsol": 0.5, "r²SCAN+rVV10": 0.23}, {"member": "4 atoms", "note": "Its own record lists doubts.", "PBEsol": 0.58, "r²SCAN+rVV10": 0.83}, {"member": "5 atoms", "note": "A reacted structure lies 0.5 eV lower in PBEsol. Its own record lists doubts.", "PBEsol": 0.72, "r²SCAN+rVV10": 0.76, "RPBE": 0.84}, {"member": "6 atoms", "note": "A reacted structure lies 0.5 eV lower in PBEsol. Its own record lists doubts.", "PBEsol": 0.79, "r²SCAN+rVV10": 1.06, "RPBE": 1.14}], "agreement": {"margin": 0.05, "all methods": {"on_each_member's_sign": {"agree": 5, "disagree": 0}, "on_each_pair's_order": {"agree": 8, "disagree": 2}}, "r²SCAN+rVV10 against PBEsol": {"on_each_member's_sign": {"agree": 5, "disagree": 0}, "on_each_pair's_order": {"agree": 8, "disagree": 2}, "mean_difference": 0.04, "mean_absolute_difference_as_percent_of_the_mean_size": 30.8, "mean_absolute_difference_in_changes_between_members_as_percent_of_their_mean_size": 142.0}, "RPBE against PBEsol": {"on_each_member's_sign": {"agree": 2, "disagree": 0}, "on_each_pair's_order": {"agree": 1, "disagree": 0}, "mean_difference": 0.235, "mean_absolute_difference_as_percent_of_the_mean_size": 31.1, "mean_absolute_difference_in_changes_between_members_as_percent_of_their_mean_size": 328.6}}}, {"quantity": "energy per atom over the bulk metal, in eV", "methods_and_checks": ["Slab DFT in our DFT code, on the lowest flat and heaped clusters that a search with learned potentials and DFT found. Each semilocal method relaxed those, and any hybrid's or VASP's values are single points. A positive binding is a gain. One that breaks or much stretches a bond of the slab counts as reacted, and is used only where no other was found, or where most clusters react. A cluster is heaped if an atom sits on top of others, or stands over 1.2 Å above one and clearly further from the slab, so an upright one counts. Any other is called flat, and can be tilted, puckered or even three-dimensional. Either may be a saddle. This method missed our own marks against measurements. In r²SCAN+rVV10, dimers' binding on metals had a median error of 47% (0.09 eV; always guessing the measured median gives 34%), too strong in 6 of 14, with the right sign in 10 of 11 changes over 0.1 eV. Lone atoms' binding, nearly all on metals, had a median error of 26% (0.53 eV; always guessing the measured median gives 15%), too strong in 21 of 26, with the right sign in 48 of 62 changes over 0.1 eV. Whether the flat cluster of six is the lower gave the observed wetting in 50 of 59 pairs, and wrongly said 'wets' in 9 and 'does not wet' in 0, while guessing that metals alone are wetted gets 50. No nitride, silica or passivated face was among these. The search can miss a form's lowest cluster, and the slab, its mesh or a sheet's cell can be too small. A search of twice the effort from another seed, on 25 random pairs whose surface mostly stays intact, ended over 0.1 eV lower for 8 of 129 structures and as much higher for 1 (by at most 1.2 eV, or 11% of that one's binding against free atoms). It found 6 forms that the first hadn't, and missed 3. With a denser mesh (and a metal one layer thicker) or a wider sheet, the binding per atom of 12 clusters of four against free atoms moved by at most 0.09 eV (2%). Heaped less flat moved by at most 0.11 eV (10% of its mean size), but for one case whose new search missed the lowest heap, by 2.0 eV."], "members": [{"member": "2 atoms", "note": "Its own record lists doubts.", "PBEsol": 1.24, "r²SCAN+rVV10": 1.15}, {"member": "3 atoms", "note": "Its own record lists doubts.", "PBEsol": 1.14, "r²SCAN+rVV10": 1.13}, {"member": "4 atoms", "note": "Its own record lists doubts.", "PBEsol": 1.07, "r²SCAN+rVV10": 0.97, "RPBE": 0.73}, {"member": "5 atoms", "note": "A reacted structure lies 0.5 eV lower in PBEsol. Its own record lists doubts.", "PBEsol": 1.0, "r²SCAN+rVV10": 0.88, "RPBE": 0.65}, {"member": "6 atoms", "note": "A reacted structure lies 0.5 eV lower in PBEsol. Its own record lists doubts.", "PBEsol": 0.94, "r²SCAN+rVV10": 0.78, "RPBE": 0.54}], "agreement": {"margin": 0.04, "all methods": {"on_each_member's_sign": {"agree": 5, "disagree": 0}, "on_each_pair's_order": {"agree": 9, "disagree": 0, "too_close_to_tell": 1}}, "r²SCAN+rVV10 against PBEsol": {"on_each_member's_sign": {"agree": 5, "disagree": 0}, "on_each_pair's_order": {"agree": 9, "disagree": 0, "too_close_to_tell": 1}, "mean_difference": -0.096, "mean_absolute_difference_as_percent_of_the_mean_size": 8.9, "mean_absolute_difference_in_changes_between_members_as_percent_of_their_mean_size": 44.6}, "RPBE against PBEsol": {"on_each_member's_sign": {"agree": 3, "disagree": 0}, "on_each_pair's_order": {"agree": 3, "disagree": 0}, "mean_difference": -0.363, "mean_absolute_difference_as_percent_of_the_mean_size": 36.2, "mean_absolute_difference_in_changes_between_members_as_percent_of_their_mean_size": 46.2}}}, {"quantity": "heaped less flat, for the whole cluster (positive if flat is lower), in eV", "methods_and_checks": ["Slab DFT in our DFT code, on the lowest flat and heaped clusters that a search with learned potentials and DFT found. Each semilocal method relaxed those, and any hybrid's or VASP's values are single points. A positive binding is a gain. One that breaks or much stretches a bond of the slab counts as reacted, and is used only where no other was found, or where most clusters react. A cluster is heaped if an atom sits on top of others, or stands over 1.2 Å above one and clearly further from the slab, so an upright one counts. Any other is called flat, and can be tilted, puckered or even three-dimensional. Either may be a saddle. This method missed our own marks against measurements. In r²SCAN+rVV10, dimers' binding on metals had a median error of 47% (0.09 eV; always guessing the measured median gives 34%), too strong in 6 of 14, with the right sign in 10 of 11 changes over 0.1 eV. Lone atoms' binding, nearly all on metals, had a median error of 26% (0.53 eV; always guessing the measured median gives 15%), too strong in 21 of 26, with the right sign in 48 of 62 changes over 0.1 eV. Whether the flat cluster of six is the lower gave the observed wetting in 50 of 59 pairs, and wrongly said 'wets' in 9 and 'does not wet' in 0, while guessing that metals alone are wetted gets 50. No nitride, silica or passivated face was among these. The search can miss a form's lowest cluster, and the slab, its mesh or a sheet's cell can be too small. A search of twice the effort from another seed, on 25 random pairs whose surface mostly stays intact, ended over 0.1 eV lower for 8 of 129 structures and as much higher for 1 (by at most 1.2 eV, or 11% of that one's binding against free atoms). It found 6 forms that the first hadn't, and missed 3. With a denser mesh (and a metal one layer thicker) or a wider sheet, the binding per atom of 12 clusters of four against free atoms moved by at most 0.09 eV (2%). Heaped less flat moved by at most 0.11 eV (10% of its mean size), but for one case whose new search missed the lowest heap, by 2.0 eV."], "members": [{"member": "4 atoms", "note": "Its own record lists doubts.", "PBEsol": 0.35}, {"member": "5 atoms", "note": "A reacted structure lies 0.5 eV lower in PBEsol. Its own record lists doubts.", "PBEsol": 0.08}, {"member": "6 atoms", "note": "A reacted structure lies 0.5 eV lower in PBEsol. Its own record lists doubts.", "PBEsol": 0.22}]}]}